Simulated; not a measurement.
{"formula": "CsTlTiSe3", "space_group": "C2/m", "property": "band gap", "method": {"name": "HSE06, without phonons or spin–orbit coupling, but for the values that name the coupling", "program": "dft", "known_error": "In our tests on 150 semiconductors to which it gave 1 to 4 eV, HSE06 missed the measured gap by 0.3 eV on average, and was up to about 1 eV too narrow in ionic ones."}, "notes": ["The change that spin–orbit coupling makes to the gap is from HSE06 made self-consistent with it.", "Coordinates of k are in the reciprocal axes of the conventional cell."], "structure": {"cell": {"a": 13.742, "b": 7.158, "c": 10.118, "beta": 124.74}, "sites": [["Cs", "4i", 0.2011, 0, 0.8303], ["Tl", "4i", 0.3944, 0, 0.6069], ["Ti", "4i", 0.1175, 0, 0.1865], ["Se", "4g", 0, 0.2528, 0], ["Se", "4i", 0.1196, 0, 0.4187], ["Se", "4i", 0.313, 0, 0.2599]], "relaxed_in": "r²SCAN+rVV10", "starting_structure": "a guess, made by putting other elements into another crystal's structure, and relaxing or resizing it with learned potentials"}, "values": {"band_gap_eV": 2.18, "gap_type": "indirect", "valence_top_at": "zone-boundary point k = (0.5, 0.5, 0)", "conduction_bottom_at": "zone-boundary point k = (0, 0, 0.5)", "least_direct_gap_eV": 2.22, "least_direct_gap_at": "Γ", "band_gap_with_spin_orbit_eV": 2.16, "least_direct_gap_with_spin_orbit_eV": 2.21}, "ground_state": {"method": "r²SCAN+rVV10", "program": "dft", "energy_above_hull_meV_per_atom": 25, "band_gap_eV": 1.55, "band_gap_with_spin_orbit_eV": 1.53, "magnetic_order": "none"}, "run_times": {"this_property": ["HSE06 single point with band energies, 2 runs (12 atoms): 13 s (12 k-points, bands at 4 k-points) and 33 s (30 k-points, bands at 6 k-points) on 16 vCPUs.", "HSE06+SOC single point with band energies (12 atoms, 12 k-points, bands at 4 k-points): 2.0 min on 32 vCPUs (Intel Xeon).", "Together these used 76 vCPU-minutes."]}}